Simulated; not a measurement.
{"series": "Thermal ALD from NiCp2 and SiH3Cl", "what_changes": "the film or its face", "about": "These values are gathered from the members' own records, and the series may have further members that aren't given here. A pair of members is compared in the methods that have both. The methods disagree on it if two put it in opposite orders, each by more than any stated margin, and it's otherwise too close to tell if one is within that margin. Signs are counted likewise. A percentage is null where the mean size is within the margin. Agreement between methods doesn't show that they're right.", "quantities": [{"quantity": "the lowest temperature at which the precursor by itself goes on depositing its metal, or a carbide, nitride, oxide or phosphide of it, in K", "methods_and_checks": ["Our own mean-field simulations of thermal ALD on one face of the film, every 25 °C from 50 to 650 °C, with rate constants from plane-wave DFT: rev-vdW-DF2's structures and vibrations, and each functional's single points. Doses are 10 Pa of the precursor for 2 s and 100 Pa of each co-reactant for 10 s. optB88-vdW is close kin to rev-vdW-DF2, and RPBE has no dispersion, which can give a molecule a false barrier to landing. The model has only the film's own surface and buries free carbon only where a quantity says so, so it can miss the decomposition that ends a real window. It assumes that by-products never return, so that an uphill cycle can run, that a dose of Si or B limits itself, and that just one layer of a compound film can react in a cycle, and mixes freely. It also assumes that H and a co-reactant's own species don't crowd the precursor's, though in DFT's layers they do. Many windows rest on that, so a note gives rev-vdW-DF2's value with shared crowding where it differs. Each cycle has its own list of steps, whose choice can change a carbon-bearing precursor's growth hundreds of times, and decide whether there is any. A full layer can jam, since a step's products need their whole size in it, which can give a false lack of growth. Growth can be very sensitive to those sizes: making one residue 7% smaller cut one cycle's a hundredfold, and giving fragments that differ only in H their own sizes, in place of one, moved some onsets by over 200 K, in several functionals alike. Growth counts as the film's where it's near its composition, the precursor doesn't go on depositing with its residues, and no one foreign solid stays favoured, with over one atom a nm² of its foreign elements on the face, through all the doses (in unlimited growth, the precursor's) of the last cycle, or of most of the last ones where they swing. One usually is after some dose, so a real film may be impure. Growth doesn't count as self-limited where a longer dose of the precursor, or of a co-reactant with Al or Zn, was found to raise the deposit steeply, to several layers. All four functionals put every checked deposition from a halide, a carbonyl or RuO4 too far uphill, by about half of its enthalpy's mean size, so a lack of growth, or etching, may be false even where they agree. This model missed our pass mark against published processes (70% of each outcome right, and temperatures within 50 K, better than guessing their median and 75% in order). So did an earlier version, whose cases guided its changes. It ran at its own doses, on flat faces, and is fitted to no case, but wasn't built blind to any. Growth counted, self-limited or not, at any temperature that the paper tried, unless one foreign solid stayed favoured. The figures are rev-vdW-DF2's. Its new cases are too few for a pass. Of 6 processes that grew the metal, it grew it in 3, but all of those are just old cases with one more dose. In 6 that grew an oxide or a nitride, it grew no metal, but nothing else either. For 7 precursors, its temperatures of decomposition were a mean 219 K from the published ones (42% of the absolute temperature; +162 K with its sign), or 120 K (23%; +40 K) if their carbon can become graphite, against 85 K for guessing their median. Many of the published ones are only upper bounds, and one is disputed. On the old cases, which are no test of the changes, it grew the metal in 19 of the 24 that did (RPBE in 4, and rev-vdW-DF2 in 2 if every adsorbate crowds every other), and wrongly in 3 of the 11 that didn't. It was off by 78 K (16%; +58 K) in 18 lowest reported temperatures of growth, against 47 K for guessing, and by 267 K (50%; +255 K) in 8 of decomposition, or 126 K (24%; +37 K) with graphite, against 86 K. Temperatures outside 50 to 650 °C count as those ends, and without graphite 9 of the 15 precursors didn't decompose below 650 °C. Most of the processes that grew the metal burn the ligands of Ru, Rh or Ir, and none confirms the model's growth from a chloride, or of a silicide or an aluminide. The model also missed our pass mark on published processes for Co, Cu, Ni, Pt, W and four nitrides, with no silicide or aluminide among them. They were listed beforehand, but the model was then changed after runs on closely related cycles, and a few weren't calculated. In rev-vdW-DF2 it grew the metal in 13 of 15 that did (7 if every adsorbate crowds every other, and 4 in RPBE), though two of those were only a Cu precursor's own decomposition. The count stayed at 13 until more of nitrogen's steps were added, which made it 14, but that came after these results had been seen, so the gain is no test. It grew the metal in just 2 of 12 more that had been set aside as poorer tests. It grew a conducting nitride in 2 of 10 that did, and only from 450 °C. Of 28 that gave an oxide, another nitride or nothing, it wrongly grew the conductor in 11 (4 with that crowding), and nothing in 14. With O₂ or O₃ as the only co-reactant, all 12 processes of Co, Cu, Ni and W really gave oxides, but it gave the metal in 7. It was off by a mean 122 K (23% of the absolute temperature; +89 K with its sign) in 11 lowest reported temperatures of growth, most of all on the nitrides, against 79 K for guessing their median. In 11 temperatures of decomposition, many only bounds and none on Cu or Ni, it was off by 264 K (51%; +264 K), or 135 K (26%; +84 K) with graphite, against 66 K. Those figures count as 650 °C the 2 that didn't grow below that, and the 7 that didn't decompose (1 with graphite)."], "members": [{"member": "NiSi(010)", "note": "No temperature can be given in r²SCAN+rVV10 and RPBE. With shared crowding, 698 K. Any metal from the precursor by itself grows at this compound face's rates, though it would soon cover the face, so such growth may be false. The precursor's carbon has no sink in the model's main runs, so any that stays shuts the face, and limits the growth by assumption. A lack of deposition by the precursor alone, or a window's upper end, is therefore no sign that it's stable. In the other limit, if its carbon can also become graphite with no barrier, which may be too easy, the precursor alone first goes on depositing at 375 °C in rev-vdW-DF2. Only bare C atoms and chains become graphite, so any other fragments can jam the face, and delay that by over 100 K.", "rev-vdW-DF2": 723.0, "optB88-vdW": 723.0}, {"member": "NiSi(111)", "note": "No temperature can be given in rev-vdW-DF2, r²SCAN+rVV10, optB88-vdW and RPBE. With shared crowding, 898 K. The precursor's carbon has no sink in the model's main runs, so any that stays shuts the face, and limits the growth by assumption. A lack of deposition by the precursor alone, or a window's upper end, is therefore no sign that it's stable. In the other limit, if its carbon can also become graphite with no barrier, which may be too easy, the precursor alone first goes on depositing at 525 °C in rev-vdW-DF2. Only bare C atoms and chains become graphite, so any other fragments can jam the face, and delay that by over 100 K."}, {"member": "NiSi₂(111)", "note": "No temperature can be given in r²SCAN+rVV10 and RPBE. Any metal from the precursor by itself grows at this compound face's rates, though it would soon cover the face, so such growth may be false. The precursor's carbon has no sink in the model's main runs, so any that stays shuts the face, and limits the growth by assumption. A lack of deposition by the precursor alone, or a window's upper end, is therefore no sign that it's stable. In the other limit, if its carbon can also become graphite with no barrier, which may be too easy, the precursor alone first goes on depositing at 625 °C in rev-vdW-DF2. Only bare C atoms and chains become graphite, so any other fragments can jam the face, and delay that by over 100 K.", "rev-vdW-DF2": 923.0, "optB88-vdW": 898.0}, {"member": "δ-Ni₂Si(100)", "note": "No temperature can be given in rev-vdW-DF2, r²SCAN+rVV10, optB88-vdW and RPBE. With shared crowding, 798 K. The precursor's carbon has no sink in the model's main runs, so any that stays shuts the face, and limits the growth by assumption. A lack of deposition by the precursor alone, or a window's upper end, is therefore no sign that it's stable. In the other limit, if its carbon can also become graphite with no barrier, which may be too easy, the precursor alone first goes on depositing at 450 °C in rev-vdW-DF2. Only bare C atoms and chains become graphite, so any other fragments can jam the face, and delay that by over 100 K."}], "agreement": {"margin": 25.0, "optB88-vdW against rev-vdW-DF2": {"on_each_member's_sign": {"agree": 2, "disagree": 0}, "on_each_pair's_order": {"agree": 1, "disagree": 0}, "mean_difference": -12.5, "mean_absolute_difference_as_percent_of_the_mean_size": 1.5, "mean_absolute_difference_in_changes_between_members_as_percent_of_their_mean_size": 12.5}}}, {"quantity": "the lowest temperature at which one dose of the precursor by itself leaves a C atom a nm² in broken ligands, in K", "methods_and_checks": ["Our own mean-field simulations of thermal ALD on one face of the film, every 25 °C from 50 to 650 °C, with rate constants from plane-wave DFT: rev-vdW-DF2's structures and vibrations, and each functional's single points. Doses are 10 Pa of the precursor for 2 s and 100 Pa of each co-reactant for 10 s. optB88-vdW is close kin to rev-vdW-DF2, and RPBE has no dispersion, which can give a molecule a false barrier to landing. The model has only the film's own surface and buries free carbon only where a quantity says so, so it can miss the decomposition that ends a real window. It assumes that by-products never return, so that an uphill cycle can run, that a dose of Si or B limits itself, and that just one layer of a compound film can react in a cycle, and mixes freely. It also assumes that H and a co-reactant's own species don't crowd the precursor's, though in DFT's layers they do. Many windows rest on that, so a note gives rev-vdW-DF2's value with shared crowding where it differs. Each cycle has its own list of steps, whose choice can change a carbon-bearing precursor's growth hundreds of times, and decide whether there is any. A full layer can jam, since a step's products need their whole size in it, which can give a false lack of growth. Growth can be very sensitive to those sizes: making one residue 7% smaller cut one cycle's a hundredfold, and giving fragments that differ only in H their own sizes, in place of one, moved some onsets by over 200 K, in several functionals alike. Growth counts as the film's where it's near its composition, the precursor doesn't go on depositing with its residues, and no one foreign solid stays favoured, with over one atom a nm² of its foreign elements on the face, through all the doses (in unlimited growth, the precursor's) of the last cycle, or of most of the last ones where they swing. One usually is after some dose, so a real film may be impure. Growth doesn't count as self-limited where a longer dose of the precursor, or of a co-reactant with Al or Zn, was found to raise the deposit steeply, to several layers. All four functionals put every checked deposition from a halide, a carbonyl or RuO4 too far uphill, by about half of its enthalpy's mean size, so a lack of growth, or etching, may be false even where they agree. This model missed our pass mark against published processes (70% of each outcome right, and temperatures within 50 K, better than guessing their median and 75% in order). So did an earlier version, whose cases guided its changes. It ran at its own doses, on flat faces, and is fitted to no case, but wasn't built blind to any. Growth counted, self-limited or not, at any temperature that the paper tried, unless one foreign solid stayed favoured. The figures are rev-vdW-DF2's. Its new cases are too few for a pass. Of 6 processes that grew the metal, it grew it in 3, but all of those are just old cases with one more dose. In 6 that grew an oxide or a nitride, it grew no metal, but nothing else either. For 7 precursors, its temperatures of decomposition were a mean 219 K from the published ones (42% of the absolute temperature; +162 K with its sign), or 120 K (23%; +40 K) if their carbon can become graphite, against 85 K for guessing their median. Many of the published ones are only upper bounds, and one is disputed. On the old cases, which are no test of the changes, it grew the metal in 19 of the 24 that did (RPBE in 4, and rev-vdW-DF2 in 2 if every adsorbate crowds every other), and wrongly in 3 of the 11 that didn't. It was off by 78 K (16%; +58 K) in 18 lowest reported temperatures of growth, against 47 K for guessing, and by 267 K (50%; +255 K) in 8 of decomposition, or 126 K (24%; +37 K) with graphite, against 86 K. Temperatures outside 50 to 650 °C count as those ends, and without graphite 9 of the 15 precursors didn't decompose below 650 °C. Most of the processes that grew the metal burn the ligands of Ru, Rh or Ir, and none confirms the model's growth from a chloride, or of a silicide or an aluminide. The model also missed our pass mark on published processes for Co, Cu, Ni, Pt, W and four nitrides, with no silicide or aluminide among them. They were listed beforehand, but the model was then changed after runs on closely related cycles, and a few weren't calculated. In rev-vdW-DF2 it grew the metal in 13 of 15 that did (7 if every adsorbate crowds every other, and 4 in RPBE), though two of those were only a Cu precursor's own decomposition. The count stayed at 13 until more of nitrogen's steps were added, which made it 14, but that came after these results had been seen, so the gain is no test. It grew the metal in just 2 of 12 more that had been set aside as poorer tests. It grew a conducting nitride in 2 of 10 that did, and only from 450 °C. Of 28 that gave an oxide, another nitride or nothing, it wrongly grew the conductor in 11 (4 with that crowding), and nothing in 14. With O₂ or O₃ as the only co-reactant, all 12 processes of Co, Cu, Ni and W really gave oxides, but it gave the metal in 7. It was off by a mean 122 K (23% of the absolute temperature; +89 K with its sign) in 11 lowest reported temperatures of growth, most of all on the nitrides, against 79 K for guessing their median. In 11 temperatures of decomposition, many only bounds and none on Cu or Ni, it was off by 264 K (51%; +264 K), or 135 K (26%; +84 K) with graphite, against 66 K. Those figures count as 650 °C the 2 that didn't grow below that, and the 7 that didn't decompose (1 with graphite)."], "members": [{"member": "NiSi(010)", "note": "None up to 923 K in RPBE. Perhaps lower in rev-vdW-DF2, r²SCAN+rVV10 and optB88-vdW. Any metal from the precursor by itself grows at this compound face's rates, though it would soon cover the face, so such growth may be false. The precursor's carbon has no sink in the model's main runs, so any that stays shuts the face, and limits the growth by assumption. A lack of deposition by the precursor alone, or a window's upper end, is therefore no sign that it's stable. In the other limit, if its carbon can also become graphite with no barrier, which may be too easy, the precursor alone first goes on depositing at 375 °C in rev-vdW-DF2. Only bare C atoms and chains become graphite, so any other fragments can jam the face, and delay that by over 100 K.", "rev-vdW-DF2": 323.0, "r²SCAN+rVV10": 323.0, "optB88-vdW": 323.0}, {"member": "NiSi(111)", "note": "None up to 923 K in RPBE. Perhaps lower in rev-vdW-DF2, r²SCAN+rVV10 and optB88-vdW. The precursor's carbon has no sink in the model's main runs, so any that stays shuts the face, and limits the growth by assumption. A lack of deposition by the precursor alone, or a window's upper end, is therefore no sign that it's stable. In the other limit, if its carbon can also become graphite with no barrier, which may be too easy, the precursor alone first goes on depositing at 525 °C in rev-vdW-DF2. Only bare C atoms and chains become graphite, so any other fragments can jam the face, and delay that by over 100 K.", "rev-vdW-DF2": 323.0, "r²SCAN+rVV10": 323.0, "optB88-vdW": 323.0}, {"member": "NiSi₂(111)", "note": "None up to 923 K in RPBE. Perhaps lower in rev-vdW-DF2 and optB88-vdW. With shared crowding, 473 K. Any metal from the precursor by itself grows at this compound face's rates, though it would soon cover the face, so such growth may be false. The precursor's carbon has no sink in the model's main runs, so any that stays shuts the face, and limits the growth by assumption. A lack of deposition by the precursor alone, or a window's upper end, is therefore no sign that it's stable. In the other limit, if its carbon can also become graphite with no barrier, which may be too easy, the precursor alone first goes on depositing at 625 °C in rev-vdW-DF2. Only bare C atoms and chains become graphite, so any other fragments can jam the face, and delay that by over 100 K.", "rev-vdW-DF2": 323.0, "r²SCAN+rVV10": 348.0, "optB88-vdW": 323.0}, {"member": "δ-Ni₂Si(100)", "note": "None up to 923 K in RPBE. Perhaps lower in rev-vdW-DF2, r²SCAN+rVV10 and optB88-vdW. With shared crowding, 373 K. The precursor's carbon has no sink in the model's main runs, so any that stays shuts the face, and limits the growth by assumption. A lack of deposition by the precursor alone, or a window's upper end, is therefore no sign that it's stable. In the other limit, if its carbon can also become graphite with no barrier, which may be too easy, the precursor alone first goes on depositing at 450 °C in rev-vdW-DF2. Only bare C atoms and chains become graphite, so any other fragments can jam the face, and delay that by over 100 K.", "rev-vdW-DF2": 323.0, "r²SCAN+rVV10": 323.0, "optB88-vdW": 323.0}], "agreement": {"margin": 25.0, "all methods": {"on_each_member's_sign": {"agree": 4, "disagree": 0}, "on_each_pair's_order": {"agree": 0, "disagree": 0, "too_close_to_tell": 6}}, "r²SCAN+rVV10 against rev-vdW-DF2": {"on_each_member's_sign": {"agree": 4, "disagree": 0}, "on_each_pair's_order": {"agree": 0, "disagree": 0, "too_close_to_tell": 6}, "mean_difference": 6.25, "mean_absolute_difference_as_percent_of_the_mean_size": 1.9, "mean_absolute_difference_in_changes_between_members_as_percent_of_their_mean_size": null}, "optB88-vdW against rev-vdW-DF2": {"on_each_member's_sign": {"agree": 4, "disagree": 0}, "on_each_pair's_order": {"agree": 0, "disagree": 0, "too_close_to_tell": 6}, "mean_difference": 0.0, "mean_absolute_difference_as_percent_of_the_mean_size": 0.0, "mean_absolute_difference_in_changes_between_members_as_percent_of_their_mean_size": null}}}, {"quantity": "the lowest temperature at which the precursor by itself goes on depositing if its carbon can also become graphite with no barrier, in K", "methods_and_checks": ["Our own mean-field simulations of thermal ALD on one face of the film, every 25 °C from 50 to 650 °C, with rate constants from plane-wave DFT: rev-vdW-DF2's structures and vibrations, and each functional's single points. Doses are 10 Pa of the precursor for 2 s and 100 Pa of each co-reactant for 10 s. optB88-vdW is close kin to rev-vdW-DF2, and RPBE has no dispersion, which can give a molecule a false barrier to landing. The model has only the film's own surface and buries free carbon only where a quantity says so, so it can miss the decomposition that ends a real window. It assumes that by-products never return, so that an uphill cycle can run, that a dose of Si or B limits itself, and that just one layer of a compound film can react in a cycle, and mixes freely. It also assumes that H and a co-reactant's own species don't crowd the precursor's, though in DFT's layers they do. Many windows rest on that, so a note gives rev-vdW-DF2's value with shared crowding where it differs. Each cycle has its own list of steps, whose choice can change a carbon-bearing precursor's growth hundreds of times, and decide whether there is any. A full layer can jam, since a step's products need their whole size in it, which can give a false lack of growth. Growth can be very sensitive to those sizes: making one residue 7% smaller cut one cycle's a hundredfold, and giving fragments that differ only in H their own sizes, in place of one, moved some onsets by over 200 K, in several functionals alike. Growth counts as the film's where it's near its composition, the precursor doesn't go on depositing with its residues, and no one foreign solid stays favoured, with over one atom a nm² of its foreign elements on the face, through all the doses (in unlimited growth, the precursor's) of the last cycle, or of most of the last ones where they swing. One usually is after some dose, so a real film may be impure. Growth doesn't count as self-limited where a longer dose of the precursor, or of a co-reactant with Al or Zn, was found to raise the deposit steeply, to several layers. All four functionals put every checked deposition from a halide, a carbonyl or RuO4 too far uphill, by about half of its enthalpy's mean size, so a lack of growth, or etching, may be false even where they agree. This model missed our pass mark against published processes (70% of each outcome right, and temperatures within 50 K, better than guessing their median and 75% in order). So did an earlier version, whose cases guided its changes. It ran at its own doses, on flat faces, and is fitted to no case, but wasn't built blind to any. Growth counted, self-limited or not, at any temperature that the paper tried, unless one foreign solid stayed favoured. The figures are rev-vdW-DF2's. Its new cases are too few for a pass. Of 6 processes that grew the metal, it grew it in 3, but all of those are just old cases with one more dose. In 6 that grew an oxide or a nitride, it grew no metal, but nothing else either. For 7 precursors, its temperatures of decomposition were a mean 219 K from the published ones (42% of the absolute temperature; +162 K with its sign), or 120 K (23%; +40 K) if their carbon can become graphite, against 85 K for guessing their median. Many of the published ones are only upper bounds, and one is disputed. On the old cases, which are no test of the changes, it grew the metal in 19 of the 24 that did (RPBE in 4, and rev-vdW-DF2 in 2 if every adsorbate crowds every other), and wrongly in 3 of the 11 that didn't. It was off by 78 K (16%; +58 K) in 18 lowest reported temperatures of growth, against 47 K for guessing, and by 267 K (50%; +255 K) in 8 of decomposition, or 126 K (24%; +37 K) with graphite, against 86 K. Temperatures outside 50 to 650 °C count as those ends, and without graphite 9 of the 15 precursors didn't decompose below 650 °C. Most of the processes that grew the metal burn the ligands of Ru, Rh or Ir, and none confirms the model's growth from a chloride, or of a silicide or an aluminide. The model also missed our pass mark on published processes for Co, Cu, Ni, Pt, W and four nitrides, with no silicide or aluminide among them. They were listed beforehand, but the model was then changed after runs on closely related cycles, and a few weren't calculated. In rev-vdW-DF2 it grew the metal in 13 of 15 that did (7 if every adsorbate crowds every other, and 4 in RPBE), though two of those were only a Cu precursor's own decomposition. The count stayed at 13 until more of nitrogen's steps were added, which made it 14, but that came after these results had been seen, so the gain is no test. It grew the metal in just 2 of 12 more that had been set aside as poorer tests. It grew a conducting nitride in 2 of 10 that did, and only from 450 °C. Of 28 that gave an oxide, another nitride or nothing, it wrongly grew the conductor in 11 (4 with that crowding), and nothing in 14. With O₂ or O₃ as the only co-reactant, all 12 processes of Co, Cu, Ni and W really gave oxides, but it gave the metal in 7. It was off by a mean 122 K (23% of the absolute temperature; +89 K with its sign) in 11 lowest reported temperatures of growth, most of all on the nitrides, against 79 K for guessing their median. In 11 temperatures of decomposition, many only bounds and none on Cu or Ni, it was off by 264 K (51%; +264 K), or 135 K (26%; +84 K) with graphite, against 66 K. Those figures count as 650 °C the 2 that didn't grow below that, and the 7 that didn't decompose (1 with graphite)."], "members": [{"member": "NiSi(010)", "note": "No temperature can be given in RPBE. With shared crowding, 673 K. Any metal from the precursor by itself grows at this compound face's rates, though it would soon cover the face, so such growth may be false. The precursor's carbon has no sink in the model's main runs, so any that stays shuts the face, and limits the growth by assumption. A lack of deposition by the precursor alone, or a window's upper end, is therefore no sign that it's stable. In the other limit, if its carbon can also become graphite with no barrier, which may be too easy, the precursor alone first goes on depositing at 375 °C in rev-vdW-DF2. Only bare C atoms and chains become graphite, so any other fragments can jam the face, and delay that by over 100 K.", "rev-vdW-DF2": 648.0, "r²SCAN+rVV10": 673.0, "optB88-vdW": 673.0}, {"member": "NiSi(111)", "note": "No temperature can be given in RPBE. With shared crowding, 823 K. The precursor's carbon has no sink in the model's main runs, so any that stays shuts the face, and limits the growth by assumption. A lack of deposition by the precursor alone, or a window's upper end, is therefore no sign that it's stable. In the other limit, if its carbon can also become graphite with no barrier, which may be too easy, the precursor alone first goes on depositing at 525 °C in rev-vdW-DF2. Only bare C atoms and chains become graphite, so any other fragments can jam the face, and delay that by over 100 K.", "rev-vdW-DF2": 798.0, "r²SCAN+rVV10": 773.0, "optB88-vdW": 773.0}, {"member": "NiSi₂(111)", "note": "No temperature can be given in r²SCAN+rVV10 and RPBE. With shared crowding, none. Any metal from the precursor by itself grows at this compound face's rates, though it would soon cover the face, so such growth may be false. The precursor's carbon has no sink in the model's main runs, so any that stays shuts the face, and limits the growth by assumption. A lack of deposition by the precursor alone, or a window's upper end, is therefore no sign that it's stable. In the other limit, if its carbon can also become graphite with no barrier, which may be too easy, the precursor alone first goes on depositing at 625 °C in rev-vdW-DF2. Only bare C atoms and chains become graphite, so any other fragments can jam the face, and delay that by over 100 K.", "rev-vdW-DF2": 898.0, "optB88-vdW": 898.0}, {"member": "δ-Ni₂Si(100)", "note": "No temperature can be given in RPBE. With shared crowding, 748 K. The precursor's carbon has no sink in the model's main runs, so any that stays shuts the face, and limits the growth by assumption. A lack of deposition by the precursor alone, or a window's upper end, is therefore no sign that it's stable. In the other limit, if its carbon can also become graphite with no barrier, which may be too easy, the precursor alone first goes on depositing at 450 °C in rev-vdW-DF2. Only bare C atoms and chains become graphite, so any other fragments can jam the face, and delay that by over 100 K.", "rev-vdW-DF2": 723.0, "r²SCAN+rVV10": 748.0, "optB88-vdW": 723.0}], "agreement": {"margin": 25.0, "all methods": {"on_each_member's_sign": {"agree": 4, "disagree": 0}, "on_each_pair's_order": {"agree": 5, "disagree": 0, "too_close_to_tell": 1}}, "optB88-vdW against rev-vdW-DF2": {"on_each_member's_sign": {"agree": 4, "disagree": 0}, "on_each_pair's_order": {"agree": 6, "disagree": 0}, "mean_difference": 0.0, "mean_absolute_difference_as_percent_of_the_mean_size": 1.6, "mean_absolute_difference_in_changes_between_members_as_percent_of_their_mean_size": 18.2}, "r²SCAN+rVV10 against rev-vdW-DF2": {"on_each_member's_sign": {"agree": 3, "disagree": 0}, "on_each_pair's_order": {"agree": 2, "disagree": 0, "too_close_to_tell": 1}, "mean_difference": 8.33, "mean_absolute_difference_as_percent_of_the_mean_size": 3.5, "mean_absolute_difference_in_changes_between_members_as_percent_of_their_mean_size": 33.3}}}, {"quantity": "the width of the film's window of self-limited growth up to 400 °C, in K (25 for each temperature in it)", "methods_and_checks": ["Our own mean-field simulations of thermal ALD on one face of the film, every 25 °C from 50 to 650 °C, with rate constants from plane-wave DFT: rev-vdW-DF2's structures and vibrations, and each functional's single points. Doses are 10 Pa of the precursor for 2 s and 100 Pa of each co-reactant for 10 s. optB88-vdW is close kin to rev-vdW-DF2, and RPBE has no dispersion, which can give a molecule a false barrier to landing. The model has only the film's own surface and buries free carbon only where a quantity says so, so it can miss the decomposition that ends a real window. It assumes that by-products never return, so that an uphill cycle can run, that a dose of Si or B limits itself, and that just one layer of a compound film can react in a cycle, and mixes freely. It also assumes that H and a co-reactant's own species don't crowd the precursor's, though in DFT's layers they do. Many windows rest on that, so a note gives rev-vdW-DF2's value with shared crowding where it differs. Each cycle has its own list of steps, whose choice can change a carbon-bearing precursor's growth hundreds of times, and decide whether there is any. A full layer can jam, since a step's products need their whole size in it, which can give a false lack of growth. Growth can be very sensitive to those sizes: making one residue 7% smaller cut one cycle's a hundredfold, and giving fragments that differ only in H their own sizes, in place of one, moved some onsets by over 200 K, in several functionals alike. Growth counts as the film's where it's near its composition, the precursor doesn't go on depositing with its residues, and no one foreign solid stays favoured, with over one atom a nm² of its foreign elements on the face, through all the doses (in unlimited growth, the precursor's) of the last cycle, or of most of the last ones where they swing. One usually is after some dose, so a real film may be impure. Growth doesn't count as self-limited where a longer dose of the precursor, or of a co-reactant with Al or Zn, was found to raise the deposit steeply, to several layers. All four functionals put every checked deposition from a halide, a carbonyl or RuO4 too far uphill, by about half of its enthalpy's mean size, so a lack of growth, or etching, may be false even where they agree. This model missed our pass mark against published processes (70% of each outcome right, and temperatures within 50 K, better than guessing their median and 75% in order). So did an earlier version, whose cases guided its changes. It ran at its own doses, on flat faces, and is fitted to no case, but wasn't built blind to any. Growth counted, self-limited or not, at any temperature that the paper tried, unless one foreign solid stayed favoured. The figures are rev-vdW-DF2's. Its new cases are too few for a pass. Of 6 processes that grew the metal, it grew it in 3, but all of those are just old cases with one more dose. In 6 that grew an oxide or a nitride, it grew no metal, but nothing else either. For 7 precursors, its temperatures of decomposition were a mean 219 K from the published ones (42% of the absolute temperature; +162 K with its sign), or 120 K (23%; +40 K) if their carbon can become graphite, against 85 K for guessing their median. Many of the published ones are only upper bounds, and one is disputed. On the old cases, which are no test of the changes, it grew the metal in 19 of the 24 that did (RPBE in 4, and rev-vdW-DF2 in 2 if every adsorbate crowds every other), and wrongly in 3 of the 11 that didn't. It was off by 78 K (16%; +58 K) in 18 lowest reported temperatures of growth, against 47 K for guessing, and by 267 K (50%; +255 K) in 8 of decomposition, or 126 K (24%; +37 K) with graphite, against 86 K. Temperatures outside 50 to 650 °C count as those ends, and without graphite 9 of the 15 precursors didn't decompose below 650 °C. Most of the processes that grew the metal burn the ligands of Ru, Rh or Ir, and none confirms the model's growth from a chloride, or of a silicide or an aluminide. The model also missed our pass mark on published processes for Co, Cu, Ni, Pt, W and four nitrides, with no silicide or aluminide among them. They were listed beforehand, but the model was then changed after runs on closely related cycles, and a few weren't calculated. In rev-vdW-DF2 it grew the metal in 13 of 15 that did (7 if every adsorbate crowds every other, and 4 in RPBE), though two of those were only a Cu precursor's own decomposition. The count stayed at 13 until more of nitrogen's steps were added, which made it 14, but that came after these results had been seen, so the gain is no test. It grew the metal in just 2 of 12 more that had been set aside as poorer tests. It grew a conducting nitride in 2 of 10 that did, and only from 450 °C. Of 28 that gave an oxide, another nitride or nothing, it wrongly grew the conductor in 11 (4 with that crowding), and nothing in 14. With O₂ or O₃ as the only co-reactant, all 12 processes of Co, Cu, Ni and W really gave oxides, but it gave the metal in 7. It was off by a mean 122 K (23% of the absolute temperature; +89 K with its sign) in 11 lowest reported temperatures of growth, most of all on the nitrides, against 79 K for guessing their median. In 11 temperatures of decomposition, many only bounds and none on Cu or Ni, it was off by 264 K (51%; +264 K), or 135 K (26%; +84 K) with graphite, against 66 K. Those figures count as 650 °C the 2 that didn't grow below that, and the 7 that didn't decompose (1 with graphite)."], "members": [{"member": "NiSi(010)", "note": "Any metal from the precursor by itself grows at this compound face's rates, though it would soon cover the face, so such growth may be false. The precursor's carbon has no sink in the model's main runs, so any that stays shuts the face, and limits the growth by assumption. A lack of deposition by the precursor alone, or a window's upper end, is therefore no sign that it's stable. In the other limit, if its carbon can also become graphite with no barrier, which may be too easy, the precursor alone first goes on depositing at 375 °C in rev-vdW-DF2. Only bare C atoms and chains become graphite, so any other fragments can jam the face, and delay that by over 100 K. Growth counts as self-limited at 600 to 650 °C in rev-vdW-DF2; 475 and 600 to 650 °C in optB88-vdW, though it's unlimited at a lower temperature. Only thresholds tell the two apart, so it may still rise in step with the dose. ", "rev-vdW-DF2": 0.0, "r²SCAN+rVV10": 0.0, "optB88-vdW": 0.0, "RPBE": 0.0}, {"member": "NiSi(111)", "note": "The precursor's carbon has no sink in the model's main runs, so any that stays shuts the face, and limits the growth by assumption. A lack of deposition by the precursor alone, or a window's upper end, is therefore no sign that it's stable. In the other limit, if its carbon can also become graphite with no barrier, which may be too easy, the precursor alone first goes on depositing at 525 °C in rev-vdW-DF2. Only bare C atoms and chains become graphite, so any other fragments can jam the face, and delay that by over 100 K.", "rev-vdW-DF2": 0.0, "r²SCAN+rVV10": 0.0, "optB88-vdW": 0.0, "RPBE": 0.0}, {"member": "NiSi₂(111)", "note": "With shared crowding, 75 K. At 350 °C rev-vdW-DF2 favours solid SiC after NiCp2, by 0.54 eV an atom. The model keeps such atoms on top, for another dose to remove, so a real film may be less pure, or that solid. Any metal from the precursor by itself grows at this compound face's rates, though it would soon cover the face, so such growth may be false. The precursor's carbon has no sink in the model's main runs, so any that stays shuts the face, and limits the growth by assumption. A lack of deposition by the precursor alone, or a window's upper end, is therefore no sign that it's stable. In the other limit, if its carbon can also become graphite with no barrier, which may be too easy, the precursor alone first goes on depositing at 625 °C in rev-vdW-DF2. Only bare C atoms and chains become graphite, so any other fragments can jam the face, and delay that by over 100 K. In rev-vdW-DF2 at 300 °C a dose converts or removes nearly all of the main solid in the one layer within reach, so with a deeper reach it might go on. Near or below the simulated amounts of Cl*, DFT's layers rebuild the face or react, so their saturation is unsure, and a real face may go on reacting.", "rev-vdW-DF2": 125.0, "r²SCAN+rVV10": 50.0, "optB88-vdW": 150.0, "RPBE": 0.0}, {"member": "δ-Ni₂Si(100)", "note": "The precursor's carbon has no sink in the model's main runs, so any that stays shuts the face, and limits the growth by assumption. A lack of deposition by the precursor alone, or a window's upper end, is therefore no sign that it's stable. In the other limit, if its carbon can also become graphite with no barrier, which may be too easy, the precursor alone first goes on depositing at 450 °C in rev-vdW-DF2. Only bare C atoms and chains become graphite, so any other fragments can jam the face, and delay that by over 100 K. Near or below the simulated amounts of Si* and SiCl*, DFT's layers rebuild the face or react, so their saturation is unsure, and a real face may go on reacting.", "rev-vdW-DF2": 0.0, "r²SCAN+rVV10": 0.0, "optB88-vdW": 0.0, "RPBE": 0.0}], "agreement": {"margin": 25.0, "all methods but RPBE": {"on_each_member's_sign": {"agree": 1, "disagree": 0, "too_close_to_tell": 3}, "on_each_pair's_order": {"agree": 3, "disagree": 0, "too_close_to_tell": 3}}, "all methods": {"on_each_member's_sign": {"agree": 0, "disagree": 0, "too_close_to_tell": 4}, "on_each_pair's_order": {"agree": 0, "disagree": 0, "too_close_to_tell": 6}}, "r²SCAN+rVV10 against rev-vdW-DF2": {"on_each_member's_sign": {"agree": 1, "disagree": 0, "too_close_to_tell": 3}, "on_each_pair's_order": {"agree": 3, "disagree": 0, "too_close_to_tell": 3}, "mean_difference": -18.8, "mean_absolute_difference_as_percent_of_the_mean_size": 60.0, "mean_absolute_difference_in_changes_between_members_as_percent_of_their_mean_size": 60.0}, "optB88-vdW against rev-vdW-DF2": {"on_each_member's_sign": {"agree": 1, "disagree": 0, "too_close_to_tell": 3}, "on_each_pair's_order": {"agree": 3, "disagree": 0, "too_close_to_tell": 3}, "mean_difference": 6.25, "mean_absolute_difference_as_percent_of_the_mean_size": 20.0, "mean_absolute_difference_in_changes_between_members_as_percent_of_their_mean_size": 20.0}, "RPBE against rev-vdW-DF2": {"on_each_member's_sign": {"agree": 0, "disagree": 0, "too_close_to_tell": 4}, "on_each_pair's_order": {"agree": 0, "disagree": 0, "too_close_to_tell": 6}, "mean_difference": -31.2, "mean_absolute_difference_as_percent_of_the_mean_size": 100.0, "mean_absolute_difference_in_changes_between_members_as_percent_of_their_mean_size": 100.0}}}]}